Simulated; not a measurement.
{"material": "Fm-3m TaC(100) on P-3m1 GeSb₄Te₇(0001)", "family": "metals on semiconductors and insulators", "design": {"substrate": "GeSb4Te7", "film": "TaC", "fit": 1}, "method": "Our DFT code. r²SCAN+rVV10 with PAW at 480 eV and a dipole correction, on two stoichiometric slabs that meet at one interface, in vacuum. A metal's slab is about 12 Å thick, and another's about 18 to 22 Å, or less in the densest crystals. The learned potential PET-MAD, with D3, thins the strained film, relaxes each slab's far face, and searches the placings of a few stored endings. It moves a magnetic metal, and some other magnets, only as a whole, and those thin as a usual metal does. For up to three pairs of endings, DFT then relaxes up to 6 Å on each side of the interface, with the rest of the film rigid, and the same atoms of each slab alone. The values are those of the pair with the highest work of separation less the cost of its two cuts, which is the potential's less what the bare slabs gain in DFT. Band edges are the unstrained bulk crystals' in HSE06, plus spin–orbit shifts from r²SCAN in VASP where an element is as heavy as Cu (in a magnet, only with Se, Br, Te or I). They are lined up by the atoms' potentials in each slab's middle, and followed to the interface along any field there. Where a metal's carriers enter r²SCAN's own bands, they are read just behind the relaxed atoms. The crystals were relaxed once beforehand in VASP's r²SCAN+rVV10, and PET-MAD ranked their faces.", "check_against_measurements": {"summary": "The barriers were compared with published measurements on 249 pairs, whatever face was measured and with a pair's two barriers related by its measured gap, and were 0.45 eV off for electrons and 0.53 for holes (root mean square), with the largest misses on wide gaps. Their differences between two substrates under one metal beat predicting none, though for electrons only narrowly without the gaps of over 5 eV, but those between two metals on one substrate didn't: they were 0.44 eV off against 0.38, though 70% of those measured at 0.2 eV or more had the right sign. The works were compared with those of 62 pairs, mostly from liquid drops on ceramics or glass and then raised by 28% (the median by which the solid metals' calculated surface energies exceed their liquids' measured surface tensions), and were 0.76 J/m² too high on average, most of all on nitrides, SiC and diamond, and their differences were worse than predicting none (1.04 against 0.54 J/m²). The dipole is unchecked. Where two metals' barriers were calculated to differ by 0.65 eV or more, the measured difference was typically a third of that, so a ranking of metals is the calculation's, and may not hold in real contacts. The 25 electron barriers that were calculated at 0.6 eV or less, with 1.5 eV or more for holes, were 0.5 eV too low on average. About a fifth of the library was added after this comparison: most of its magnets, ordered alloys and semimetals, every crystal of over 24 atoms, and those with Pr, Nd or a noble gas. Eleven electron barriers with those metals, seven of them Cr's, were then 0.77 eV off, or 0.43 without Cr on BN, which was 2.2 eV too low. Three more were stopped unfinished.", "properties": {"electron barrier": {"bar": "missed, with an error in a change of substrate of 0.63 eV, against a bar of 0.40 and 1.31 for predicting no change", "least_change_taken_as_resolved": "0.65 eV"}, "hole barrier": {"bar": "missed, with an error in a change of substrate of 0.80 eV, against a bar of 0.40 and 1.71 for predicting no change", "least_change_taken_as_resolved": "0.8 eV"}}, "failed": {"a barrier's change between two metals on one substrate": "an error of 0.44 eV, against a bar of 0.40 and 0.38 for predicting no change", "work of separation": "an error in a change of 1.04 J/m², against a bar of 0.45 and 0.54 for predicting no change"}}, "known_limit": "Against measurements of liquid metals on crystals with a gap, this method's works of separation did worse than predicting no change. They are those of ideal, clean faces, and can be many times the measured ones, above all on diamond, SiC and nitrides.", "no_result": "The band edges of bulk GeSb₄Te₇ couldn't be calculated, so no DFT was run on the interface. The electrons did not reach self-consistency.", "run_times": ["structure search with the learned potential PET-MAD and D3 (96 atoms): 179 s on 16 vCPUs (AMD EPYC).", "r²SCAN+rVV10 potentials and edges of a bulk crystal in our DFT code (12 atoms): 17 s on 16 vCPUs (AMD EPYC).", "HSE06 band edges of a bulk crystal in our DFT code (12 atoms): 36 s on 16 vCPUs (AMD EPYC).", "a step, with no result: 393 s on 16 vCPUs (AMD EPYC)."]}